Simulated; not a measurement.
{"formula": "SrLa3V4O16", "space_group": "P-4m2", "property": "magnetic ground state among collinear orders", "method": {"name": "r²SCAN", "program": "dft", "known_error": "On oxides and halides that come out as metals without a U in our tests, it told rightly whether a magnet has a net moment or is an antiferromagnet in 25 of 44, and gave moments to 32 of 38 that have no magnetic order. Its competing phases and elements may have used any of our builds. Put on one zero, their energies agreed within 0.13 meV per atom in nine of ten, but about one magnetic run in fifty ended in another state."}, "notes": ["The moments are spins alone, and a site's is that within a sphere whose radius is about 0.4 of its atom's shortest bond.", "A label such as V2 counts that element's sites, in the structure's order.", "Without a U, r²SCAN can turn an insulating oxide or halide with moments into a metal.", "r²SCAN can give a metal moments that are too large, or that the real one lacks, and can choose the wrong order."], "caution": "Some of these results are doubtful; see the notes after them.", "structure": {"cell": {"a": 7.488, "c": 6.569}, "sites": [["Sr", "1a", 0, 0, 0], ["La", "1c", 0.5, 0.5, 0.5], ["La", "2g", 0, 0.5, 0.2433], ["V", "1b", 0.5, 0.5, 0], ["V", "1d", 0, 0, 0.5], ["V", "2g", 0, 0.5, 0.7439], ["O", "4j", 0.1808, 0, 0.6589], ["O", "4j", 0.3257, 0, 0.0909], ["O", "4k", 0.1778, 0.5, 0.5774], ["O", "4k", 0.3234, 0.5, 0.1651]], "relaxed_in": "r²SCAN", "starting_structure": "a guess, made by putting other elements into another crystal's structure, and relaxing or resizing it with learned potentials"}, "values": {"magnetic_order": "ferromagnetic", "kind_of_order_is_decided_in_this_method": false, "net_moment_μB_per_formula_unit": 1.0, "magnetisation_T": 0.032, "site_moments_μB": {"V2": -0.06, "O1": 0.12, "O2": 0.06, "O3": 0.05}, "spin_polarisation_at_fermi_level_percent": -94, "whole_band_gap_of_the_insulating_spin_eV": 3.67, "list_of_orders": [{"order": "parallel spins", "energy_meV_per_magnetic_atom": 0}, {"order": "no moments", "energy_meV_per_magnetic_atom": 4.8}]}, "ground_state": {"method": "r²SCAN", "program": "dft", "energy_above_hull_meV_per_atom": 65}, "notes_on_the_results": {"notes": ["By their coarse meshes of k-points, the list's energies can be several meV off.", "The polarisation is averaged over about 0.1 eV, and is negative since it favours the minority spin.", "The magnetic order is undecided, since a rougher run with opposed spins, which are slight within the atomic spheres, ended near or below parallel spins and wasn't followed up. The values are for the lowest of the other states.", "No state is clearly lower than this one, of those found from eight collinear starts. The list's distances and energies, per magnetic atom, are from rougher runs with fewer k-points, on the structure relaxed from parallel spins. With the two compared states relaxed and with the full k-points, the best other state lies 4.9 meV per magnetic atom higher. One rougher run, whose opposed spins are slight within the atomic spheres, ended 2.2 meV per magnetic atom above parallel spins, and isn't counted among the other states. So parallel spins may lead by less or not at all. The atoms that count as magnetic here are half of the O.", "The ground state's Fermi level lies about 0.1 eV below a gap of about 3.4 eV, with 1 hole between them for every 24 atoms. A functional without exact exchange, or a high symmetry, can spread out a carrier that the real crystal traps. It is a half-metal, with its gap in the majority spin. The polarisation's average reaches an edge of that gap, so the polarisation isn't a half-metal's 100% in the other spin, and the crystal may only be near one."]}}